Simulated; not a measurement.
{"property": "nucleation of a metal on a surface: a small cluster, flat against heaped", "metal": "In", "atoms": 4, "substrate": "Si(100)-(2×1), with one H on each dimer atom", "series": ["In clusters on Si(100)-(2×1), with one H on each dimer atom, by the number of atoms", "Clusters of 4 atoms on Si(100)-(2×1), with one H on each dimer atom, by the metal", "Clusters of 4 In atoms, by the substrate"], "slab": "The slab was cut from the bulk crystal, with 7 atomic layers and an H-capped back. The lowest 2 layers and their H are held. Its cell has 80 atoms. This is the flat monohydride, whereas a wafer that was last cleaned in HF is rougher and richer in H.", "method": "Plane-wave PAW DFT, with a dipole correction, a 2×2 k-mesh shifted off Γ and 0.03 eV of Gaussian smearing, from which the energies are extrapolated to none. r²SCAN+rVV10 (cutoff 510 eV) chose the structures. PBEsol (510 eV) and rev-vdW-DF2 (510 eV) relaxed those again wherever they give a value, with no wider search. All are on r²SCAN+rVV10's lattice. HSE06+D3(BJ) (510 eV) gives single points on r²SCAN+rVV10's structures. In the DFT code each final energy had a search for lower electronic states with collinear spins, which doesn't try every magnetic order. There is no spin–orbit, zero-point or thermal term, and no vibrations were calculated. The free atom is in each method's lowest state, which needn't be the real atom's.", "search": "The learned potentials PET-MAD-S v1.6.0 and PET-OMat-S v1.0.0 (with D3) and a third one relaxed 450 random, grown and altered starts, and any that split or came within 4.3 Å of its periodic image was dropped. r²SCAN+rVV10 at 450 eV on a 1×1 k-mesh shifted off Γ began to relax 23 of their low structures, and went on with 9, of which 5 had the full settings. A potential also chose some of the relaxations' steps, but every structure here ends on DFT's own forces (at most 0.06 eV/Å, or 0.08 in the other relaxed methods).", "definitions": "A cluster is heaped if an atom sits on top of others, or stands over 1.2 Å above one and clearly further from the slab, so an upright one counts. Any other is called flat, and can be tilted, puckered or even three-dimensional. Either may be a saddle. One under which a bond of the slab has parted counts apart, as reacted. Reactions, alloying and defects weren't searched for. But for their difference, the energies are of the lower of flat and heaped, and a positive binding is a gain.", "known_errors": "This method missed our own marks against measurements. In r²SCAN+rVV10, dimers' binding on metals had a median error of 47% (0.09 eV; always guessing the measured median gives 34%), too strong in 6 of 14, with the right sign in 10 of 11 changes over 0.1 eV. Lone atoms' binding, nearly all on metals, had a median error of 26% (0.53 eV; always guessing the measured median gives 15%), too strong in 21 of 26, with the right sign in 48 of 62 changes over 0.1 eV. Whether the flat cluster of six is the lower gave the observed wetting in 50 of 59 pairs, and wrongly said 'wets' in 9 and 'does not wet' in 0, while guessing that metals alone are wetted gets 50. No nitride, silica or passivated face was among these. A search of twice the effort from another seed, on 25 random pairs of this sort, ended over 0.1 eV lower for 8 of 129 structures and as much higher for 1 (by at most 1.2 eV, or 11% of that one's binding against free atoms). It found 6 forms that the first hadn't, and missed 3. With a denser mesh (and a metal one layer thicker) or a wider sheet, the binding per atom of 12 clusters of four against free atoms moved by at most 0.09 eV (2%). Heaped less flat moved by at most 0.11 eV (10% of its mean size), but for one case whose new search missed the lowest heap, by 2.0 eV.", "doubts": ["Some of these results are doubtful; see the notes after them."], "note": "Its flat form's atoms differ in height by 1.8 Å, so that form isn't a level layer.", "energies_eV": {"heaped less flat, for the whole cluster (positive if flat is lower)": {"r²SCAN+rVV10": 0.23, "PBEsol": 0.31, "rev-vdW-DF2": 0.19, "HSE06+D3(BJ)": 0.29}, "binding per atom, against lone adatoms": {"r²SCAN+rVV10": 0.5, "PBEsol": 0.3, "rev-vdW-DF2": 0.42, "HSE06+D3(BJ)": 0.34}, "binding of the last atom, against a lone adatom": {"r²SCAN+rVV10": 0.74, "PBEsol": 0.53, "rev-vdW-DF2": 0.68}, "binding per atom, against free atoms": {"r²SCAN+rVV10": 1.6, "PBEsol": 1.75, "rev-vdW-DF2": 1.51, "HSE06+D3(BJ)": 1.67}, "binding against two clusters, of 2 and 2 atoms": {"r²SCAN+rVV10": 0.9, "PBEsol": 0.85, "rev-vdW-DF2": 0.74, "HSE06+D3(BJ)": 0.83}}, "agreement_on_the_sign": {"heaped less flat, for the whole cluster (positive if flat is lower)": "all 4 methods agree", "binding per atom, against lone adatoms": "all 4 methods agree"}, "reacted_over_the_lowest_intact_in_r²SCAN+rVV10_eV": -0.35, "structures_in_r²SCAN+rVV10": {"surface_cell_ang": [[10.87, 0.0], [0.0, 10.87]], "flat": {"shape": "three-dimensional", "raised_atoms": 0, "distances_between_neighbours_ang": [2.96, 3.06, 3.13, 3.45], "each_atom's_nearest_in_the_slab_ang": ["Si 2.96, H 2.96, H 3.04, H 3.19, Si 3.30", "H 2.46, H 2.47", "Si 2.81, Si 2.83, H 2.99, H 3.18", "H 2.16"], "heights_over_the_clean_slab's_highest_atom_but_H_ang": [2.61, 1.85, 1.24, 3.01], "largest_move_of_a_slab_atom_but_H_ang": 0.46, "bader_charge_e": 0.99, "atoms'_Hirshfeld_moments_muB": [0.0, 0.0, 0.0, 0.0], "moment_of_the_cell_muB": 0.0, "highest_filled_and_lowest_empty_level_on_the_mesh_from_the_vacuum_eV": [-4.09, -3.39], "binding_within_the_cluster_lifted_off_and_frozen_eV": 4.36, "binding_of_that_frozen_cluster_to_the_slab_eV": 2.02, "distance_to_its_periodic_image_ang": 5.7, "atoms_from_its_middle_ang": ["In 0.71 -0.08 0.43", "In 3.23 -1.78 -0.33", "In -1.62 2.06 -0.94", "In -2.32 -0.21 0.83"], "nearest_slab_atoms_ang": ["H -1.59 -1.61 -0.64", "H 1.07 -2.79 -0.89", "H 3.93 0.55 -0.81", "Si -1.14 -0.56 -1.82", "Si -0.16 1.53 -3.29", "H -4.44 3.07 -0.78", "Si 2.55 -1.12 -3.31", "Si 0.70 -2.09 -2.18", "H 1.47 2.77 -0.76", "Si 3.46 0.80 -2.22"]}, "heaped": {"shape": "planar", "raised_atoms": 1, "distances_between_neighbours_ang": [2.93, 2.95, 2.99, 3.04, 3.85], "each_atom's_nearest_in_the_slab_ang": ["H 2.27", "H 2.37", "H 2.15", "H 2.78, H 3.05, Si 3.06, Si 3.07"], "heights_over_the_clean_slab's_highest_atom_but_H_ang": [3.25, 3.71, 2.4, 1.12], "largest_move_of_a_slab_atom_but_H_ang": 0.1, "bader_charge_e": 0.5, "atoms'_Hirshfeld_moments_muB": [0.0, 0.0, 0.0, 0.0], "moment_of_the_cell_muB": 0.0, "highest_filled_and_lowest_empty_level_on_the_mesh_from_the_vacuum_eV": [-3.95, -3.44], "binding_within_the_cluster_lifted_off_and_frozen_eV": 4.96, "binding_of_that_frozen_cluster_to_the_slab_eV": 1.19, "distance_to_its_periodic_image_ang": 7.9, "atoms_from_its_middle_ang": ["In -1.62 -1.38 0.63", "In 1.36 -0.94 1.09", "In 1.31 1.75 -0.22", "In -1.05 0.58 -1.50"], "nearest_slab_atoms_ang": ["H 1.88 -0.15 -1.07", "H -1.11 -2.69 -1.16", "H -1.65 3.27 -1.16", "Si -2.80 1.70 -3.74", "Si 0.03 -1.13 -3.82", "Si 1.89 -0.26 -2.65", "H 4.14 2.92 -1.23", "Si -1.96 3.58 -2.60", "H -4.36 0.44 -1.18"]}, "reacted": {"shape": "planar", "distances_between_neighbours_ang": [3.03, 3.06, 3.07, 3.19], "each_atom's_nearest_in_the_slab_ang": ["H 1.95", "H 2.39, H 2.50", "H 2.67, Si 3.04", "H 2.04"], "heights_over_the_clean_slab's_highest_atom_but_H_ang": [2.62, 2.04, 1.57, 2.74], "slab_bonds_parted": {"H–Si": 1}, "largest_move_of_a_slab_atom_but_H_ang": 0.17, "bader_charge_e": 1.15, "atoms'_Hirshfeld_moments_muB": [0.0, 0.0, 0.0, 0.0], "moment_of_the_cell_muB": 0.0, "highest_filled_and_lowest_empty_level_on_the_mesh_from_the_vacuum_eV": [-4.02, -3.47], "distance_to_its_periodic_image_ang": 5.6, "atoms_from_its_middle_ang": ["In -0.59 0.16 0.38", "In -3.07 1.89 -0.20", "In 1.20 -2.27 -0.67", "In 2.46 0.22 0.49"], "nearest_slab_atoms_ang": ["H 0.83 1.34 0.99", "H -1.04 2.86 -1.00", "H -3.93 -0.36 -0.86", "H -1.43 -2.71 -0.85", "Si 1.05 0.42 -2.09", "Si 0.10 -1.33 -3.42", "Si -0.65 2.16 -2.28", "H 4.40 -2.90 -0.83", "Si -3.47 -0.63 -2.26", "H 4.05 2.77 -0.84", "Si -2.54 1.24 -3.39", "Si -1.74 -2.30 -2.27"]}}, "states_in_HSE06+D3(BJ)": {"flat": {"moment_of_the_cell_muB": 0.0, "highest_filled_and_lowest_empty_level_on_the_mesh_from_the_vacuum_eV": [-4.1, -3.15]}, "heaped": {"moment_of_the_cell_muB": 0.0, "highest_filled_and_lowest_empty_level_on_the_mesh_from_the_vacuum_eV": [-3.95, -3.24]}, "clean slab": {"band_edges_from_the_vacuum_on_a_2x2_mesh_through_Gamma_eV": [-5.43, -3.59]}, "D3's_part_of_heaped_less_flat_which_can_jump_with_coordination_eV": 0.12}, "lone_adatom": {"binding_against_the_free_atom_eV": {"r²SCAN+rVV10": 1.1, "PBEsol": 1.45, "rev-vdW-DF2": 1.1, "HSE06+D3(BJ)": 1.33}, "in_r²SCAN+rVV10": {"each_atom's_nearest_in_the_slab_ang": ["H 2.89, H 2.89, H 2.89, H 2.90, Si 3.17, Si 3.18"], "heights_over_the_clean_slab's_highest_atom_but_H_ang": [1.3], "largest_move_of_a_slab_atom_but_H_ang": 0.06, "bader_charge_e": 0.46, "atoms'_Hirshfeld_moments_muB": [0.3], "moment_of_the_cell_muB": 1.0, "highest_filled_and_lowest_empty_level_on_the_mesh_from_the_vacuum_eV": [-3.53, -3.39]}}, "free_atom's_unpaired_electrons": {"r²SCAN+rVV10": 1.0, "PBEsol": 1.0, "rev-vdW-DF2": 1.0, "HSE06+D3(BJ)": 1.0}, "clean_slab_in_r²SCAN+rVV10": {"band_edges_from_the_vacuum_on_a_2x2_mesh_through_Gamma_eV": [-5.19, -3.77]}, "other_runs": "Those of the lone adatom, the clean slab and the other references are in this pair's record of two atoms, and each smaller cluster's in its own.", "notes_on_the_results": {"doubts": ["With 2, 3 and 4 In a reacted structure lies lower in r²SCAN+rVV10, so the intact ones that the energies use are only metastable.", "The program questioned the state or energy of the lone adatom in HSE06+D3(BJ) (dispersion_reference_change) and the flat cluster in HSE06+D3(BJ) (dispersion_reference_change)."]}, "run_times": ["relaxations with a learned potential, and not DFT, 5 runs (84 atoms): 1 to 10 s each on one shared H100.", "search for a cluster's structures on the learned potential PET-MAD-S v1.6.0 (84 atoms): 365 s on 8 vCPUs (AMD EPYC).", "search for a cluster's structures on the learned potential PET-OMat-S v1.0.0 (84 atoms): 250 s on 8 vCPUs (AMD EPYC).", "r²SCAN+rVV10 points of a first look at a cluster, in the DFT code, 9 runs (84 atoms): 70 to 320 s each on 8 vCPUs (AMD EPYC 9755, Intel Xeon).", "r²SCAN+rVV10 points of a first look at a cluster (first steps chosen on PET-MAD-S v1.6.0, corrected to them), in the DFT code, 5 runs (84 atoms): 78 to 180 s each on 8 vCPUs (AMD EPYC 9755, Intel Xeon).", "r²SCAN+rVV10 points of a first look at a cluster (first steps chosen on PET-OMat-S v1.0.0, corrected to them), in the DFT code, 9 runs (84 atoms): 85 to 204 s each on 8 vCPUs (AMD EPYC, AMD EPYC 9755, Intel Xeon).", "r²SCAN+rVV10 points that relax a cluster, in the DFT code, 5 runs (84 atoms): 22 to 88 s each on 8 vCPUs (AMD EPYC).", "r²SCAN+rVV10 points that relax a cluster (first steps chosen on PET-OMat-S v1.0.0, corrected to them), in the DFT code, 2 runs (84 atoms): 127 to 226 s each on 8 vCPUs (Intel Xeon).", "r²SCAN+rVV10 points that relax a cluster (first steps chosen on PET-MAD-S v1.6.0, corrected to them), in the DFT code, 2 runs (84 atoms): 62 to 243 s each on 8 vCPUs (AMD EPYC, Intel Xeon).", "r²SCAN+rVV10 points that relax a cluster, with the search for lower states, in the DFT code, 2 runs (84 atoms): 139 to 163 s each on 16 vCPUs (AMD EPYC, Intel Xeon).", "r²SCAN+rVV10 points that relax a cluster, with the search for lower states (first steps chosen on PET-OMat-S v1.0.0, corrected to them), in the DFT code, 2 runs (84 atoms): 182 to 201 s each on 16 vCPUs (AMD EPYC, Intel Xeon).", "r²SCAN+rVV10 points that relax a cluster, with the search for lower states (first steps chosen on PET-MAD-S v1.6.0, corrected to them), in the DFT code (84 atoms): 239 s on 16 vCPUs (Intel Xeon).", "PBEsol points that relax a cluster, with the search for lower states, in the DFT code (84 atoms): 106 s on 16 vCPUs (AMD EPYC).", "rev-vdW-DF2 points that relax a cluster, with the search for lower states, in the DFT code (84 atoms): 138 s on 16 vCPUs (AMD EPYC).", "HSE06+D3(BJ) single point of a cluster on its slab, with the search for lower states, in the DFT code, 2 runs (84 atoms): 29 to 31 s each on one H100.", "r²SCAN+rVV10 single points of a cluster lifted off its slab, with the search for lower states, in the DFT code, 2 runs (4 atoms): 230 to 551 s each on 8 vCPUs (AMD EPYC, Intel Xeon).", "PBEsol points that relax a cluster, with the search for lower states (first steps chosen on PET-MAD-S v1.6.0, corrected to them), in the DFT code (84 atoms): 83 s on 16 vCPUs (AMD EPYC).", "rev-vdW-DF2 points that relax a cluster, with the search for lower states (first steps chosen on PET-MAD-S v1.6.0, corrected to them), in the DFT code (84 atoms): 184 s on 16 vCPUs (AMD EPYC)."]}